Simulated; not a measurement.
{"subject": "Diffusion of Mg in place of Al, with one Al vacancy, along the Σ5 (210)[001] symmetric tilt boundary of Al3Sc (L12)", "series": ["Vacancies, alone or with a guest, diffusing along the Σ5 (210)[001] symmetric tilt boundary of Al3Sc (L12), in which the moving element changes", "Diffusion of Mg in place of Al, with one Al vacancy, along grain boundaries of Al3Sc (L12), in which the boundary changes"], "method": "Plane-wave PAW r²SCAN, at a cutoff of 330 eV, with no spin–orbit coupling, zero-point energy, tunnelling or entropy. The periodic cell has 168 sites and one defect, 9.1 Å from its images. Its size is fixed, as are the atoms at its second boundary, 13.2 Å away. The perfect crystal's cell has 108 sites, and meshes that are about as dense. A learned potential proposed the defect's forms and the hops between them, some of several atoms at once, within about 4.5 Å of the boundary. An optimiser of ours then relaxed on r²SCAN's forces the forms that might be lowest, and the forms and saddles of the lowest routes, aiming at 0.03 eV/Å, on 3 k-points and with a Gaussian smearing of 0.25 eV. Those runs had no spin. It passed by those of the host's hops that the potential, corrected by the case's DFT results, put about 0.3 eV or more under their route's top. Hops in which atoms pass from site to site in a ring round the cell, or that take an antisite about half its width from the rest of the defect, were left out. Each relaxed hop was traced from end to end, in steps that move no atom by more than about 1 Å, so a short one may have no points but its ends and its top. No frequencies were calculated. Each energy is a single point on 18 k-points, with a search for lower electronic states, extrapolated from a smearing of 0.15 eV. There the program solves a few k-points and interpolates to the rest, and the search's trials take a coarser mesh. The other methods are such single points on r²SCAN's deciding structures, on 18 k-points, scaled to their own volume of Al3Sc: PBEsol (300 eV, lengths × 0.9961) and RPBE (300 eV, lengths × 1.0128). Lengths, charges and moments are r²SCAN's. A route is a chain of hops that carries Mg on without end, at least partly along the named direction, and its migration barrier is its highest point over that defect's lowest form. A guest and its vacancy or extra atom travel together, within about half the cell's width, so routes on which they part are left out. Of the host's atoms only Al was sent from site to site, so forms and routes with antisites weren't sought, though any that turned up count. They could raise or lower the barrier. Each migration barrier counts from the lowest state in its own cell, so where the boundary binds the mover it can have a higher one than the crystal and still carry more.", "known_errors": "In random cases without a gap, a second search, twice as hard and on another potential, changed the easiest direction's value by 0.03 eV on average (2% of the mean value), and by over 0.1 eV in 4 of 32, and the other direction's by 0.02 eV on average (1% of the mean value), and by over 0.1 eV in 3 of 32. In tests, mostly of metals' grain boundaries, a new search in a cell of about twice the area changed the easiest direction's value by 0.15 eV on average (8% of the mean value), and by over 0.1 eV in 7 of 12, and the other direction's by 0.13 eV on average (6% of the mean value), and by over 0.1 eV in 3 of 11. One ordered boundary or interface at 0 K isn't a real one, which is more disordered and has many routes. ", "lab_check": "Too few measurements could be compared to pass or fail our migration barriers in conducting compounds. The mean error of r²SCAN was 1.56 eV for 3 loosely measured activation energies of guests in films of TiN (205% of their size, with all of ours too high). Such measurements disagree widely, and a film may have open gaps between its grains.", "clean_boundary": {"method": "r²SCAN", "crystal": "L12", "sigma": 5, "disorientation_deg": 36.87, "energy_J_m2": 0.9, "excess_volume_A": 0.41, "work_of_separation_J_m2": 2.28, "roomiest_hole_radius_A": 2.34, "roomiest_hole_radius_in_the_bulk_A": 2.04, "repeat_in_coincidence_cells": 1, "found_by": "A search of 1,721 trials on interatomic potentials, ranked by the learned PET-MAD, varied the grains' slide, the boundary's number of atoms and its repeat, at the crystal's composition. r²SCAN relaxed the lowest candidates, and this is the lowest of those that ended soundly, or the simplest that ties with it. Another form lies within 3% of its energy."}, "in_the_perfect_crystal": [{"defect": "Mg in place of Al, with one Al vacancy", "searched": {"PET-MAD": {"starts": 30, "forms": 9, "paths": 35}, "r²SCAN": {"forms": 11, "paths": 3, "further_tops_looked_at": 10}}, "forms": [{"form": "A", "Mg": {"neighbours_A": {"Al": [2.91, 2.91, 2.91, 2.91, 2.91, 2.91, 2.91, 2.91], "Sc": [2.94, 2.94, 2.94, 2.94]}, "next_atom_beyond_those_A": 4.08, "Voronoi_volume_A3": 17.6, "from_the_nearest_Al_site_A": 0.0, "Bader_charge_e": 1.47}, "emptiest_Al_site_before_it_was_emptied": {"neighbours_A": {"Sc": [2.89, 2.89, 2.89, 2.89], "Al": [2.89, 2.89, 2.89, 2.89, 2.89, 2.89, 2.89, 2.89]}, "next_atom_beyond_those_A": 4.09, "Voronoi_volume_A3": 17.1}, "nearest_atom_to_that_site_now_A": 2.85, "Mg_to_that_A": 7.08, "over_the_lowest_form_eV": {"r²SCAN": 0.0}}, {"form": "B", "Mg": {"neighbours_A": {"Al": [2.9, 2.9, 2.91, 2.91, 2.91, 2.91, 2.91, 2.91], "Sc": [2.94, 2.94, 2.94, 2.94]}, "next_atom_beyond_those_A": 4.08, "Voronoi_volume_A3": 17.6, "from_the_nearest_Al_site_A": 0.0, "Bader_charge_e": 1.47}, "emptiest_Al_site_before_it_was_emptied": {"neighbours_A": {"Sc": [2.89, 2.89, 2.89, 2.89], "Al": [2.89, 2.89, 2.89, 2.89, 2.89, 2.89, 2.89, 2.89]}, "next_atom_beyond_those_A": 4.09, "Voronoi_volume_A3": 17.1}, "nearest_atom_to_that_site_now_A": 2.86, "Mg_to_that_A": 7.64, "over_the_lowest_form_eV": {"r²SCAN": 0.01}}, {"form": "C", "Mg": {"neighbours_A": {"Al": [2.9, 2.9, 2.9, 2.9, 2.9, 2.9, 2.9, 2.9], "Sc": [2.94, 2.94, 2.94, 2.94]}, "next_atom_beyond_those_A": 4.06, "Voronoi_volume_A3": 17.5, "from_the_nearest_Al_site_A": 0.0, "Bader_charge_e": 1.46}, "emptiest_Al_site_before_it_was_emptied": {"neighbours_A": {"Sc": [2.89, 2.89, 2.89, 2.89], "Al": [2.89, 2.89, 2.89, 2.89, 2.89, 2.89, 2.89, 2.89]}, "next_atom_beyond_those_A": 4.09, "Voronoi_volume_A3": 17.1}, "nearest_atom_to_that_site_now_A": 2.86, "Mg_to_that_A": 4.09, "over_the_lowest_form_eV": {"r²SCAN": 0.04}}, {"form": "D", "Mg": {"neighbours_A": {"Al": [2.86, 2.87, 2.9, 2.9, 2.95, 2.96, 2.98], "Sc": [2.93, 2.93, 2.97, 2.97]}, "next_atom_beyond_those_A": 3.96, "Voronoi_volume_A3": 19.4, "from_the_nearest_Al_site_A": 0.1, "Bader_charge_e": 1.41}, "emptiest_Al_site_before_it_was_emptied": {"neighbours_A": {"Sc": [2.89, 2.89, 2.89, 2.89], "Al": [2.89, 2.89, 2.89, 2.89, 2.89, 2.89, 2.89, 2.89]}, "next_atom_beyond_those_A": 4.09, "Voronoi_volume_A3": 17.1}, "nearest_atom_to_that_site_now_A": 2.79, "Mg_to_that_A": 2.79, "over_the_lowest_form_eV": {"r²SCAN": 0.07}}], "main_hops": [{"hop": 1, "between_forms": ["D", "D"], "atoms_that_move_A": [["Mg", 2.69]], "Mg_at_the_top": {"neighbours_A": {"Al": [2.61, 2.61, 3.03, 3.03, 3.33, 3.34], "Sc": [2.81, 2.81]}, "next_atom_beyond_those_A": 3.71, "Voronoi_volume_A3": 22.2, "Bader_charge_e": 1.37}, "top_over_its_two_ends_eV": {"r²SCAN": [0.72, 0.72]}, "top_over_the_lowest_form_eV": {"r²SCAN": 0.79}}, {"hop": 2, "between_forms": ["one that isn't listed", "D"], "atoms_that_move_A": [["Al", 2.79]], "Al_at_the_top": {"neighbours_A": {"Al": [2.55, 2.55, 2.98, 2.99], "Sc": [2.77, 2.77]}, "next_atom_beyond_those_A": 3.33, "Voronoi_volume_A3": 21.7, "Bader_charge_e": -0.81}, "top_over_the_lowest_form_eV": {"r²SCAN": 0.99}}, {"hop": 3, "between_forms": ["C", "D"], "atoms_that_move_A": [["Al", 2.85]], "Al_at_the_top": {"neighbours_A": {"Al": [2.55, 2.55, 3.01], "Sc": [2.77, 2.77], "Mg": [2.92]}, "next_atom_beyond_those_A": 3.39, "Voronoi_volume_A3": 21.7, "Bader_charge_e": -0.88}, "top_over_its_two_ends_eV": {"r²SCAN": [1.05, 1.03]}, "top_over_the_lowest_form_eV": {"r²SCAN": 1.09}}], "lowest_route_in_any_direction": {"hops_in_a_repeat": 6, "repeat_A": 4.09, "highest_hop": 3, "migration_barrier_eV": {"r²SCAN": 1.09, "PBEsol": 1.02, "RPBE": 0.95}}}], "at_the_boundary": [{"defect": "Mg in place of Al, with one Al vacancy", "searched": {"PET-MAD": {"starts": 131, "forms": 113, "paths": 308}, "r²SCAN": {"forms": 24, "paths": 16, "further_tops_looked_at": 5}}, "forms": [{"form": "A", "Mg": {"height_A": 0.04, "neighbours_A": {"Al": [2.61, 2.93, 2.95, 2.96, 2.96], "Sc": [3.09, 3.09]}, "next_atom_beyond_those_A": 3.56, "Voronoi_volume_A3": 23.7, "from_the_nearest_Al_site_A": 0.42}, "emptiest_Al_site_before_it_was_emptied": {"height_A": 1.26, "neighbours_A": {"Al": [2.56, 2.69, 2.75, 2.77, 2.77, 3.07], "Sc": [2.85, 2.85, 2.96, 2.96]}, "next_atom_beyond_those_A": 3.89, "Voronoi_volume_A3": 17.1}, "nearest_atom_to_that_site_now_A": 2.14, "Mg_to_that_A": 2.14, "over_the_lowest_form_eV": {"r²SCAN": 0.0}}, {"form": "B", "Mg": {"height_A": 0.15, "neighbours_A": {"Al": [2.59, 2.64, 2.73, 2.78, 2.81, 2.91], "Sc": [3.14, 3.16, 3.34, 3.39]}, "next_atom_beyond_those_A": 3.83, "Voronoi_volume_A3": 19.8, "from_the_nearest_Al_site_A": 0.09}, "emptiest_Al_site_before_it_was_emptied": {"height_A": 0.22, "neighbours_A": {"Al": [2.56, 2.6, 2.69, 2.76, 2.76, 2.86], "Sc": [3.07, 3.07, 3.31, 3.31]}, "next_atom_beyond_those_A": 3.94, "Voronoi_volume_A3": 18.8}, "nearest_atom_to_that_site_now_A": 2.18, "Mg_to_that_A": 4.13, "over_the_lowest_form_eV": {"r²SCAN": 0.23}}, {"form": "C", "Mg": {"height_A": 0.17, "neighbours_A": {"Al": [2.6, 2.63, 2.72, 2.81, 2.86, 2.9], "Sc": [3.05, 3.13, 3.28, 3.3]}, "next_atom_beyond_those_A": 3.82, "Voronoi_volume_A3": 19.3, "from_the_nearest_Al_site_A": 0.07}, "emptiest_Al_site_before_it_was_emptied": {"height_A": 0.22, "neighbours_A": {"Al": [2.56, 2.6, 2.69, 2.76, 2.76, 2.86], "Sc": [3.07, 3.07, 3.31, 3.31]}, "next_atom_beyond_those_A": 3.94, "Voronoi_volume_A3": 18.8}, "nearest_atom_to_that_site_now_A": 2.15, "Mg_to_that_A": 6.17, "over_the_lowest_form_eV": {"r²SCAN": 0.23}}, {"form": "D", "Mg": {"height_A": 0.93, "neighbours_A": {"Al": [2.85, 2.86, 2.95, 2.96, 3.01, 3.06], "Sc": [2.94, 2.96, 2.96, 3.01]}, "next_atom_beyond_those_A": 3.73, "Voronoi_volume_A3": 20.8, "from_the_nearest_Al_site_A": 0.46}, "emptiest_Al_site_before_it_was_emptied": {"height_A": 0.22, "neighbours_A": {"Al": [2.56, 2.6, 2.69, 2.76, 2.76, 2.86], "Sc": [3.07, 3.07, 3.31, 3.31]}, "next_atom_beyond_those_A": 3.94, "Voronoi_volume_A3": 18.8}, "nearest_atom_to_that_site_now_A": 2.11, "Mg_to_that_A": 2.11, "host_atoms_well_off_their_sites": 1, "over_the_lowest_form_eV": {"r²SCAN": 0.36}}, {"form": "E", "Mg": {"height_A": 0.31, "neighbours_A": {"Al": [2.56, 2.8, 2.8, 2.88, 2.89, 3.14, 3.15], "Sc": [2.83, 2.86, 2.86]}, "next_atom_beyond_those_A": 3.82, "Voronoi_volume_A3": 18.6, "from_the_nearest_Al_site_A": 2.1}, "emptiest_Al_site_before_it_was_emptied": {"height_A": 0.22, "neighbours_A": {"Al": [2.56, 2.6, 2.69, 2.76, 2.76, 2.86], "Sc": [3.07, 3.07, 3.31, 3.31]}, "next_atom_beyond_those_A": 3.94, "Voronoi_volume_A3": 18.8}, "nearest_atom_to_that_site_now_A": 2.12, "Mg_to_that_A": 2.12, "over_the_lowest_form_eV": {"r²SCAN": 0.57}}, {"form": "F", "Mg": {"height_A": 0.06, "neighbours_A": {"Al": [2.64, 2.72, 2.85, 2.86, 2.91, 2.94], "Sc": [3.1, 3.1, 3.21, 3.34]}, "next_atom_beyond_those_A": 3.63, "Voronoi_volume_A3": 20.0, "from_the_nearest_Al_site_A": 0.18}, "emptiest_Al_site_before_it_was_emptied": {"height_A": 1.93, "neighbours_A": {"Al": [2.76, 2.76, 2.77, 2.77, 2.89, 2.89, 2.98, 2.98], "Sc": [2.94, 2.95, 3.11, 3.24]}, "next_atom_beyond_those_A": 4.09, "Voronoi_volume_A3": 17.5}, "nearest_atom_to_that_site_now_A": 2.05, "Mg_to_that_A": 4.74, "host_atoms_well_off_their_sites": 1, "over_the_lowest_form_eV": {"r²SCAN": 0.81}}], "main_hops": [{"hop": 1, "between_forms": ["A", "D"], "atoms_that_move_A": [["Al", 2.0], ["Mg", 1.7]], "Mg_at_the_top": {"height_A": 0.37, "neighbours_A": {"Al": [2.68, 2.78, 3.16, 3.25], "Sc": [2.84, 3.03, 3.13, 3.41]}, "next_atom_beyond_those_A": 3.46, "Voronoi_volume_A3": 22.5}, "top_over_its_two_ends_eV": {"r²SCAN": [0.56, 0.2]}, "top_over_the_lowest_form_eV": {"r²SCAN": 0.56}}, {"hop": 2, "between_forms": ["B", "E"], "atoms_that_move_A": [["Mg", 2.15]], "Mg_at_the_top": {"height_A": 0.16, "neighbours_A": {"Al": [2.57, 2.63, 2.64, 2.89], "Sc": [2.87, 2.95, 3.06]}, "next_atom_beyond_those_A": 3.29, "Voronoi_volume_A3": 19.9}, "top_over_its_two_ends_eV": {"r²SCAN": [0.52, 0.18]}, "top_over_the_lowest_form_eV": {"r²SCAN": 0.75}}, {"hop": 3, "between_forms": ["one that isn't listed", "one that isn't listed"], "atoms_that_move_A": [["Al", 2.12]], "Al_at_the_top": {"height_A": 0.58, "neighbours_A": {"Al": [2.56, 2.57, 2.66, 2.96], "Sc": [2.93, 2.93]}, "next_atom_beyond_those_A": 3.26, "Voronoi_volume_A3": 21.1}, "top_over_the_lowest_form_eV": {"r²SCAN": 0.9}}, {"hop": 4, "between_forms": ["D", "one that isn't listed"], "atoms_that_move_A": [["Al", 2.22]], "Al_at_the_top": {"height_A": 0.1, "neighbours_A": {"Al": [2.51, 2.55, 2.74, 3.2], "Mg": [2.6], "Sc": [2.85, 2.91, 3.14]}, "next_atom_beyond_those_A": 3.61, "Voronoi_volume_A3": 19.2}, "top_over_the_lowest_form_eV": {"r²SCAN": 0.91}}, {"hop": 5, "between_forms": ["F", "one that isn't listed"], "atoms_that_move_A": [["Al", 2.02]], "Al_at_the_top": {"height_A": 0.77, "neighbours_A": {"Al": [2.55, 2.64, 2.77, 3.12, 3.17, 3.2], "Sc": [2.78, 2.92]}, "next_atom_beyond_those_A": 3.48, "Voronoi_volume_A3": 20.6}, "top_over_the_lowest_form_eV": {"r²SCAN": 0.94}}, {"hop": 6, "between_forms": ["F", "C"], "atoms_that_move_A": [["Al", 2.69], ["Al", 1.32]], "Al_at_the_top": {"height_A": 0.73, "neighbours_A": {"Al": [2.58, 2.67, 2.79, 3.1, 3.1, 3.18], "Sc": [2.79, 2.9]}, "next_atom_beyond_those_A": 3.5, "Voronoi_volume_A3": 20.7}, "top_over_its_two_ends_eV": {"r²SCAN": [0.14, 0.72]}, "top_over_the_lowest_form_eV": {"r²SCAN": 0.96}}], "lowest_route_along_[001]": {"hops_in_a_repeat": 10, "repeat_A": {"[001]": 4.09, "[1-20]": 0.0}, "highest_hop": 6, "migration_barrier_eV": {"r²SCAN": 0.96, "PBEsol": 0.78, "RPBE": 0.78}}, "lowest_route_along_[1-20]": {"hops_in_a_repeat": 34, "repeat_A": {"[001]": 0.0, "[1-20]": 9.14}, "highest_hop": 6, "migration_barrier_eV": {"r²SCAN": 0.96, "PBEsol": 0.78, "RPBE": 0.78}}}], "result": {"in the perfect crystal": {"migration_barrier_eV": {"r²SCAN": 1.09, "PBEsol": 1.02, "RPBE": 0.95}}, "along [001]": {"migration_barrier_eV": {"r²SCAN": 0.96, "PBEsol": 0.78, "RPBE": 0.78}}, "along [1-20]": {"migration_barrier_eV": {"r²SCAN": 0.96, "PBEsol": 0.78, "RPBE": 0.78}}, "segregation_energy_eV_negative_if_bound": {"r²SCAN": -1.08, "PBEsol": -1.13, "RPBE": -0.97}, "easiest_top_over_the_lowest_state_in_the_perfect_crystal_eV": {"r²SCAN": -0.13, "PBEsol": -0.35, "RPBE": -0.2}, "easiest_direction_less_the_perfect_crystal_eV": {"r²SCAN": -0.14, "PBEsol": -0.24, "RPBE": -0.17}, "agreement": "The methods agree on the sign. In r²SCAN, PBEsol and RPBE the migration barrier is lower along the boundary. They span 0.10 eV, or 42% of the largest.", "with_the_segregation_energy_counted": {"about": "That difference plus the segregation energy is the change in the activation energy of the flux that this defect carries, while it's dilute and in equilibrium with the perfect crystal. A strongly bound one soon fills its sites, and then gains less. Another defect may carry more.", "easiest_direction_less_the_perfect_crystal_eV": {"r²SCAN": -1.22, "PBEsol": -1.37, "RPBE": -1.14}, "agreement": "The methods agree on the sign. In r²SCAN, PBEsol and RPBE that flux has a lower activation energy along the boundary. They span 0.23 eV, or 17% of the largest."}, "log10_rates": {"about": "The common logarithm of (kT/h) exp(−E/kT), per second, with that migration barrier as E. The prefactor is assumed, and entropies and correlation are left out, so it may be off by a few powers of ten. It's for a defect that is already there.", "at_100_C": {"easiest direction": {"r²SCAN": -0.1, "PBEsol": 2.4, "RPBE": 2.4, "spread": 2.5}, "perfect crystal": {"r²SCAN": -1.8, "PBEsol": -0.9, "RPBE": 0.1, "spread": 1.9}}, "at_400_C": {"easiest direction": {"r²SCAN": 6.0, "PBEsol": 7.3, "RPBE": 7.3, "spread": 1.3}, "perfect crystal": {"r²SCAN": 5.0, "PBEsol": 5.5, "RPBE": 6.0, "spread": 1.0}}}}, "structures": {"of": "Mg in place of Al, with one Al vacancy, at the boundary, relaxed in r²SCAN", "cell_A": [[12.2598, 0.0, 0.0], [0.0, 9.1379, 0.0], [0.0, 0.0, 26.415]], "boundary_at_z_A": 13.21, "symbols": "Sc Sc Sc Sc Sc Sc Al Al Al Al Al Al Al Al Al Al Al Al Al Al Al Al Al Al Sc Sc Sc Sc Sc Sc Sc Sc Sc Sc Sc Sc Sc Sc Sc Sc Sc Sc Sc Sc Sc Sc Sc Sc Sc Sc Sc Sc Sc Sc Sc Sc Sc Sc Sc Sc Al Al Al Al Al Al Al Al Al Al Al Al Al Al Al Al Al Al Al Al Al Al Al Al Al Al Al Al Al Al Al Al Al Al Al Al Al Al Al Al Al Al Al Al Al Al Al Al Al Al Al Al Al Al Al Al Al Al Al Al Al Al Al Al Al Al Al Al Al Al Al Al Al Al Al Al Al Al Al Al Al Al Al Al Al Al Al Al Al Al Al Al Al Al Al Al Al Al Al Al Al Al Al Al Al Al Mg", "lowest_form_A": [[0.0, 8.48, 0.87], [0.0, 3.91, 25.54], [4.09, 8.48, 0.87], [4.09, 3.91, 25.54], [8.17, 8.48, 0.87], [8.17, 3.91, 25.54], [2.04, 1.54, 0.22], [2.04, 4.02, 1.26], [0.0, 2.27, 1.93], [0.0, 6.84, 24.49], [2.04, 8.59, 25.15], [2.04, 6.11, 26.2], [6.13, 1.54, 0.22], [6.13, 4.02, 1.26], [4.09, 2.27, 1.93], [4.09, 6.84, 24.49], [6.13, 8.59, 25.15], [6.13, 6.11, 26.2], [10.22, 1.54, 0.22], [10.22, 4.02, 1.26], [8.17, 2.27, 1.93], [8.17, 6.84, 24.49], [10.22, 8.59, 25.15], [10.22, 6.11, 26.2], [0.0, 5.04, 2.97], [0.0, 1.41, 4.75], [0.0, 6.89, 6.61], [0.01, 3.24, 8.48], [0.01, 8.73, 10.26], [-0.09, 5.39, 12.3], [-0.01, 0.59, 14.11], [0.04, 4.07, 16.1], [0.0, 7.72, 17.94], [0.0, 2.27, 19.81], [-0.0, 5.94, 21.66], [0.0, 0.45, 23.43], [4.09, 5.04, 2.97], [4.08, 1.41, 4.75], [4.08, 6.89, 6.61], [4.08, 3.24, 8.48], [4.08, 8.73, 10.26], [4.17, 5.39, 12.3], [4.1, 0.59, 14.11], [4.05, 4.07, 16.1], [4.08, 7.72, 17.94], [4.08, 2.27, 19.81], [4.08, 5.94, 21.66], [4.08, 0.44, 23.43], [8.17, 5.04, 2.98], [8.17, 1.42, 4.75], [8.17, 6.9, 6.6], [8.17, 3.23, 8.48], [8.17, 8.75, 10.23], [8.17, 5.28, 12.34], [8.17, 0.66, 14.08], [8.17, 4.09, 16.15], [8.17, 7.73, 17.95], [8.17, 2.26, 19.8], [8.17, 5.94, 21.66], [8.17, 0.44, 23.43], [2.04, 6.94, 2.26], [2.04, 0.48, 2.87], [0.0, 7.82, 3.84], [2.04, 3.22, 3.89], [2.04, 5.95, 4.82], [2.04, 8.72, 5.66], [0.0, 4.14, 5.72], [2.04, 2.33, 6.62], [0.0, 0.51, 7.52], [2.04, 5.07, 7.57], [2.04, 7.84, 8.41], [2.04, 1.43, 9.38], [-0.01, 5.97, 9.39], [2.04, 4.17, 10.43], [2.04, 6.83, 10.96], [0.02, 2.36, 11.33], [2.04, 0.65, 12.05], [2.04, 7.51, 13.42], [0.02, 6.82, 15.11], [2.04, 2.09, 15.53], [2.04, 8.63, 16.08], [-0.01, 1.32, 17.05], [2.04, 5.91, 17.0], [2.04, 3.2, 17.99], [2.04, 0.43, 18.85], [0.0, 5.0, 18.88], [2.04, 6.82, 19.79], [0.0, 8.66, 20.7], [2.04, 4.1, 20.76], [2.04, 1.34, 21.6], [2.04, 7.75, 22.53], [-0.0, 3.21, 22.58], [2.04, 5.02, 23.55], [2.04, 2.35, 24.16], [6.13, 6.94, 2.26], [6.13, 0.48, 2.87], [4.08, 7.82, 3.83], [6.13, 3.22, 3.89], [6.13, 5.95, 4.82], [6.13, 8.72, 5.66], [4.08, 4.14, 5.72], [6.12, 2.33, 6.62], [4.08, 0.51, 7.52], [6.13, 5.07, 7.56], [6.13, 7.84, 8.39], [6.12, 1.43, 9.35], [4.09, 5.97, 9.38], [6.13, 4.17, 10.35], [6.15, 6.86, 10.93], [4.06, 2.36, 11.33], [6.13, 0.61, 11.96], [6.08, 3.08, 13.02], [6.15, 7.63, 13.42], [6.12, 5.17, 14.47], [4.07, 6.82, 15.11], [6.12, 2.18, 15.47], [6.12, 8.64, 16.06], [4.1, 1.32, 17.05], [6.12, 5.91, 17.08], [6.12, 3.19, 18.0], [6.13, 0.43, 18.85], [4.08, 5.0, 18.88], [6.12, 6.83, 19.8], [4.08, 8.66, 20.7], [6.12, 4.1, 20.75], [6.13, 1.34, 21.6], [6.13, 7.75, 22.53], [4.08, 3.21, 22.58], [6.13, 5.02, 23.55], [6.13, 2.35, 24.16], [10.22, 6.94, 2.26], [10.22, 0.48, 2.87], [8.17, 7.82, 3.83], [10.22, 3.22, 3.89], [10.22, 5.95, 4.82], [10.22, 8.72, 5.66], [8.17, 4.14, 5.72], [10.22, 2.33, 6.62], [8.17, 0.51, 7.51], [10.22, 5.07, 7.56], [10.22, 7.84, 8.39], [10.23, 1.43, 9.35], [8.17, 5.97, 9.37], [10.21, 4.17, 10.35], [10.19, 6.86, 10.93], [8.17, 2.35, 11.31], [10.22, 0.6, 11.96], [10.26, 3.08, 13.02], [10.19, 7.63, 13.42], [10.23, 5.16, 14.47], [8.17, 6.87, 15.14], [10.23, 2.18, 15.47], [10.22, 8.64, 16.06], [8.17, 1.32, 17.03], [10.22, 5.9, 17.08], [10.22, 3.19, 18.0], [10.22, 0.43, 18.85], [8.17, 5.0, 18.89], [10.22, 6.83, 19.8], [8.17, 8.66, 20.7], [10.22, 4.1, 20.75], [10.22, 1.34, 21.6], [10.22, 7.75, 22.53], [8.17, 3.21, 22.58], [10.21, 5.02, 23.55], [10.22, 2.35, 24.16], [2.04, 3.36, 13.24]], "top_of_the_easiest_route_A": [[0.0, 8.48, 0.87], [0.0, 3.91, 25.54], [4.09, 8.48, 0.87], [4.09, 3.91, 25.54], [8.17, 8.48, 0.87], [8.17, 3.91, 25.54], [2.04, 1.54, 0.22], [2.04, 4.02, 1.26], [0.0, 2.27, 1.93], [0.0, 6.84, 24.49], [2.04, 8.59, 25.15], [2.04, 6.11, 26.2], [6.13, 1.54, 0.22], [6.13, 4.02, 1.26], [4.09, 2.27, 1.93], [4.09, 6.84, 24.49], [6.13, 8.59, 25.15], [6.13, 6.11, 26.2], [10.22, 1.54, 0.22], [10.22, 4.02, 1.26], [8.17, 2.27, 1.93], [8.17, 6.84, 24.49], [10.22, 8.59, 25.15], [10.22, 6.11, 26.2], [0.0, 5.02, 2.98], [-0.0, 1.38, 4.76], [-0.01, 6.85, 6.63], [-0.01, 3.18, 8.5], [0.02, 8.65, 10.34], [0.01, 5.06, 12.23], [0.08, 0.95, 14.07], [-0.03, 4.13, 16.02], [-0.02, 7.78, 17.94], [-0.01, 2.32, 19.79], [-0.01, 5.97, 21.64], [-0.0, 0.47, 23.44], [4.09, 5.02, 2.99], [4.09, 1.38, 4.76], [4.09, 6.85, 6.61], [4.09, 3.18, 8.44], [4.07, 8.65, 10.26], [4.13, 5.33, 12.34], [4.12, 0.7, 14.1], [4.04, 4.17, 16.12], [4.08, 7.78, 17.94], [4.08, 2.32, 19.82], [4.08, 5.97, 21.65], [4.09, 0.47, 23.43], [8.18, 5.02, 2.99], [8.18, 1.38, 4.77], [8.19, 6.85, 6.63], [8.19, 3.18, 8.51], [8.19, 8.67, 10.3], [8.07, 5.08, 12.3], [8.08, 0.8, 14.08], [8.21, 4.16, 16.09], [8.19, 7.79, 17.9], [8.17, 2.32, 19.79], [8.17, 5.97, 21.65], [8.17, 0.46, 23.43], [2.04, 6.92, 2.26], [2.04, 0.46, 2.87], [-0.0, 7.79, 3.84], [2.04, 3.19, 3.89], [2.04, 5.92, 4.83], [2.04, 8.68, 5.67], [-0.0, 4.1, 5.73], [2.03, 2.28, 6.61], [-0.01, 0.44, 7.54], [2.04, 5.02, 7.58], [2.04, 7.77, 8.42], [2.04, 1.35, 9.31], [-0.06, 5.92, 9.42], [2.07, 4.07, 10.34], [2.03, 6.71, 10.93], [-0.05, 2.26, 11.31], [2.07, 0.71, 11.93], [2.12, 7.76, 13.33], [1.92, 5.42, 14.44], [2.08, 2.2, 15.57], [2.01, 8.68, 16.04], [-0.01, 1.36, 17.03], [2.01, 5.98, 17.06], [2.03, 3.26, 18.01], [2.04, 0.49, 18.84], [-0.02, 5.06, 18.84], [2.03, 6.88, 19.79], [-0.01, 8.7, 20.7], [2.03, 4.14, 20.75], [2.04, 1.38, 21.59], [2.04, 7.78, 22.52], [-0.0, 3.24, 22.57], [2.04, 5.04, 23.54], [2.04, 2.37, 24.15], [6.14, 6.92, 2.26], [6.13, 0.46, 2.87], [4.09, 7.79, 3.84], [6.13, 3.2, 3.89], [6.14, 5.92, 4.83], [6.14, 8.68, 5.67], [4.09, 4.11, 5.72], [6.14, 2.28, 6.62], [4.09, 0.45, 7.52], [6.15, 5.02, 7.58], [6.14, 7.78, 8.41], [6.13, 1.36, 9.34], [4.09, 5.9, 9.37], [6.12, 4.09, 10.34], [6.14, 6.78, 10.94], [4.12, 2.31, 11.23], [6.12, 0.58, 11.93], [6.04, 3.04, 13.01], [6.14, 7.64, 13.4], [6.12, 5.17, 14.46], [4.09, 6.93, 15.12], [6.1, 2.28, 15.48], [6.12, 8.73, 16.07], [4.1, 1.38, 17.06], [6.14, 5.98, 17.05], [6.13, 3.27, 18.0], [6.13, 0.48, 18.85], [4.07, 5.06, 18.88], [6.13, 6.88, 19.78], [4.08, 8.7, 20.7], [6.13, 4.14, 20.75], [6.13, 1.38, 21.59], [6.13, 7.78, 22.52], [4.08, 3.24, 22.58], [6.13, 5.04, 23.54], [6.13, 2.36, 24.16], [10.22, 6.92, 2.26], [10.22, 0.46, 2.87], [8.18, 7.79, 3.84], [10.22, 3.2, 3.9], [10.22, 5.92, 4.83], [10.22, 8.68, 5.69], [8.18, 4.11, 5.73], [10.22, 2.27, 6.64], [8.2, 0.45, 7.54], [10.22, 5.01, 7.57], [10.23, 7.76, 8.49], [10.23, 1.35, 9.43], [8.23, 5.92, 9.43], [10.2, 4.12, 10.38], [10.22, 6.83, 11.33], [8.2, 2.25, 11.33], [10.23, 0.34, 12.17], [10.21, 3.03, 13.08], [11.81, 7.36, 13.93], [10.19, 5.37, 14.26], [8.17, 6.94, 15.05], [10.19, 2.17, 15.5], [10.27, 8.64, 15.88], [8.15, 1.38, 17.02], [10.22, 5.99, 16.98], [10.22, 3.26, 17.98], [10.21, 0.49, 18.82], [8.18, 5.06, 18.86], [10.21, 6.88, 19.77], [8.17, 8.7, 20.68], [10.21, 4.14, 20.74], [10.21, 1.38, 21.58], [10.21, 7.78, 22.52], [8.17, 3.24, 22.57], [10.21, 5.04, 23.54], [10.21, 2.36, 24.15], [2.17, 3.14, 13.11]]}, "run_times": ["search for forms and paths on the learned potential PET-MAD, 2 runs (167 atoms): 33 to 2,204 s each on 16 vCPUs (AMD EPYC, Intel Xeon).", "r²SCAN relaxations of forms, paths and saddles in the DFT code, 13 runs (167 atoms): 11 to 76 s each on one H100.", "force constants on the learned potential PET-MAD, from which DFT's optimiser starts, 9 runs (167 atoms): 86 to 292 s each on 8 vCPUs (AMD EPYC, Intel Xeon).", "search for forms and paths on the learned potential PET-MAD, 13 runs (107 to 167 atoms): 2 to 468 s each on 8 vCPUs (AMD EPYC, Intel Xeon).", "r²SCAN single point, with a search for lower electronic states, in the DFT code, 12 runs (167 atoms): 25 to 34 s each on one H100.", "PBEsol stresses of the perfect crystal, for its lattice, in the DFT code (4 atoms): 5 s on 16 vCPUs (AMD EPYC).", "PBEsol single point, with a search for lower electronic states, in the DFT code, 3 runs (167 atoms): 18 to 19 s each on one H100.", "RPBE stresses of the perfect crystal, for its lattice, in the DFT code (4 atoms): 5 s on 16 vCPUs (AMD EPYC).", "RPBE single point, with a search for lower electronic states, in the DFT code, 3 runs (167 atoms): 18 to 24 s each on one H100.", "r²SCAN single point, with a search for lower electronic states, in the DFT code (168 atoms): 498 s on 16 vCPUs (AMD EPYC).", "PBEsol single point, with a search for lower electronic states, in the DFT code (168 atoms): 15 s on one H200.", "RPBE single point, with a search for lower electronic states, in the DFT code (168 atoms): 15 s on one H200.", "r²SCAN relaxations of forms, paths and saddles in the DFT code, 8 runs (107 atoms): 169 to 411 s each on 8 vCPUs (AMD EPYC 9755, Intel Xeon).", "r²SCAN single point, with a search for lower electronic states, in the DFT code, 8 runs (107 to 108 atoms): 149 to 322 s each on 8 vCPUs (AMD EPYC, AMD EPYC 9755).", "PBEsol single point, with a search for lower electronic states, in the DFT code, 4 runs (107 to 108 atoms): 59 to 152 s each on 8 vCPUs (AMD EPYC, AMD EPYC 9755, Intel Xeon).", "RPBE single point, with a search for lower electronic states, in the DFT code, 4 runs (107 to 108 atoms): 64 to 161 s each on 8 vCPUs (AMD EPYC, Intel Xeon)."]}